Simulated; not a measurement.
{"series": "Adsorption of AlMe3 on NHx-ended silicon nitride", "what_changes": "its form and face", "about": "These values are gathered from the members' own records, and the series may have further members that aren't given here. A pair of members is compared in the methods that have both. The methods disagree on it if two put it in opposite orders, each by more than any stated margin, and it's otherwise too close to tell if one is within that margin. Signs are counted likewise. A percentage is null where the mean size is within the margin. Agreement between methods doesn't show that they're right.", "quantities": [{"quantity": "adsorption energy, in eV", "methods_and_checks": ["Plane-wave PAW DFT, with one adsorbate in a periodic slab's cell. A learned potential proposed the poses, r²SCAN+rVV10 relaxed the best, and the other functionals took its lowest structure, which they relaxed again on metals and left as it was elsewhere, so another form may be lower in them. Each value is for the lowest structure found in which the adsorbate stays whole, counted from the clean slab and the free adsorbate, and is negative for binding. A member that reacted in every start, or in effect in its lowest structure, is missing. Reactions weren't searched for and no barrier was calculated, so a member with no remark on a lower product may be only metastable too. Members can also differ in their cell, as each one's coverage shows, and unlike surfaces in their slab's thickness and in how fully they're ended."], "members": [{"member": "β-Si₃N₄(0001) with 6.0 NH₂ and 6.0 NH per nm²", "note": "0.7 per nm²; Al bonded to the surface's N at 2.03 Å; counted from the monomer, though its vapour can be largely dimers; its class is unchecked against measurements", "r²SCAN+rVV10": -1.48, "rev-vdW-DF2": -1.29, "RPBE-D3": -1.37, "HSE06-D3": -1.56, "ωB97M-V": -1.45}, {"member": "β-Si₃N₄(10-10) with 4.5 NH₂ and 4.5 NH per nm²", "note": "0.8 per nm²; Al bonded to the surface's N at 2.03 Å; counted from the monomer, though its vapour can be largely dimers; its class is unchecked against measurements", "r²SCAN+rVV10": -1.61, "rev-vdW-DF2": -1.45, "RPBE-D3": -1.47, "HSE06-D3": -1.69, "ωB97M-V": -1.63}, {"member": "amorphous Si₃N₄ with 4.3 NH₂ and 4.3 NH per nm²", "note": "0.9 per nm²; Al bonded to the surface's N at 2.04 Å; counted from a metastable form of the clean slab; counted from the monomer, though its vapour can be largely dimers; its class is unchecked against measurements", "r²SCAN+rVV10": -1.65, "rev-vdW-DF2": -1.46, "RPBE-D3": -1.5, "HSE06-D3": -1.79, "ωB97M-V": -1.66}], "agreement": {"margin": 0.05, "all methods": {"on_each_member's_sign": {"agree": 3, "disagree": 0}, "on_each_pair's_order": {"agree": 2, "disagree": 0, "too_close_to_tell": 1}}, "rev-vdW-DF2 against r²SCAN+rVV10": {"on_each_member's_sign": {"agree": 3, "disagree": 0}, "on_each_pair's_order": {"agree": 2, "disagree": 0, "too_close_to_tell": 1}, "mean_difference": 0.18, "mean_absolute_difference_as_percent_of_the_mean_size": 11.4, "mean_absolute_difference_in_changes_between_members_as_percent_of_their_mean_size": 17.6}, "RPBE-D3 against r²SCAN+rVV10": {"on_each_member's_sign": {"agree": 3, "disagree": 0}, "on_each_pair's_order": {"agree": 2, "disagree": 0, "too_close_to_tell": 1}, "mean_difference": 0.133, "mean_absolute_difference_as_percent_of_the_mean_size": 8.4, "mean_absolute_difference_in_changes_between_members_as_percent_of_their_mean_size": 23.5}, "HSE06-D3 against r²SCAN+rVV10": {"on_each_member's_sign": {"agree": 3, "disagree": 0}, "on_each_pair's_order": {"agree": 2, "disagree": 0, "too_close_to_tell": 1}, "mean_difference": -0.1, "mean_absolute_difference_as_percent_of_the_mean_size": 6.3, "mean_absolute_difference_in_changes_between_members_as_percent_of_their_mean_size": 35.3}, "ωB97M-V against r²SCAN+rVV10": {"on_each_member's_sign": {"agree": 3, "disagree": 0}, "on_each_pair's_order": {"agree": 2, "disagree": 0, "too_close_to_tell": 1}, "mean_difference": 0.0, "mean_absolute_difference_as_percent_of_the_mean_size": 1.3, "mean_absolute_difference_in_changes_between_members_as_percent_of_their_mean_size": 29.4}}}]}